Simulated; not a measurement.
{"formula": "Mg3Ni2Ge", "space_group": "Fd-3m", "property": "Bader charges", "method": {"name": "r²SCAN, with Bader's analysis of the density", "program": "our DFT code", "known_error": "In our tests on over 100 crystals, our DFT code's and VASP's mean charges of an element differed by 0.01 e in the median, and by about 0.3 e at most, in perchlorates, where our DFT code's match a calculation with all the electrons."}, "notes": ["A Bader charge is not an oxidation state: in a salt it's usually smaller, and in an alloy it also counts how the atoms share the space.", "Our own script averages the atoms' charges, and gives any maximum of the density on a bond between two like atoms of a non-metal or metalloid to those atoms.", "Electrons between the atoms, as in an electride, count as an atom's unless the density has a maximum there."], "structure": {"origin_choice": 2, "cell": {"a": 11.377}, "sites": [["Mg", "48f", 0.4292, 0.125, 0.125], ["Ni", "32e", 0.2068, 0.2068, 0.2068], ["Ge", "16c", 0, 0, 0]], "relaxed_in": "r²SCAN", "starting_structure": "a guess, made by putting other elements into another crystal's structure, and relaxing or resizing it with learned potentials"}, "values": {"mean_charges_e": {"Mg": 1.45, "Ni": -1.82, "Ge": -0.73}, "mean_basin_volumes_Å3": {"Mg": 7.1, "Ni": 25.8, "Ge": 19.1}}, "ground_state": {"method": "r²SCAN", "program": "our DFT code", "energy_above_hull_meV_per_atom": 0, "magnetic_order": "none"}, "run_times": {"this_property": ["Our DFT code, r²SCAN single point with Bader charges (24 atoms, 6×6×6 k-mesh): 45 s on 4 vCPUs (AMD EPYC)."]}}